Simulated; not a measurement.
{"material": "P6₃/mmc Lu(10-11) on C2/c Y₂SiO₅(10-1)", "family": "metals on semiconductors and insulators", "design": {"substrate": "Y2SiO5", "film": "Lu", "fit": 1}, "method": "One abrupt interface between two stoichiometric slabs in vacuum, at 0 K, with the film strained to the substrate. Indices are on the axes of each space group's standard setting. Each crystal was relaxed beforehand in r²SCAN+rVV10 in VASP. The learned potential PET-MAD ranked its faces and endings, and with D3 chose the arrangement, and but for magnetic metals and some other magnets set the film's thinning and inner displacements and each slab's far face, which DFT holds as they are. r²SCAN+rVV10 in our DFT code (PAW, 480 eV, dipole correction) relaxed up to 6 Å on each side of the interface, and the same atoms of each slab alone, for up to three pairs of endings. The values are those of the pair with the highest work of separation less the cost of its two cuts, which is the potential's less what the bare slabs gain in DFT. Band edges are those of the unstrained bulk crystals in HSE06, plus any spin–orbit shift from r²SCAN in VASP, lined up by the atoms' potentials in each slab's middle, and followed to the interface along any field there.", "check_against_measurements": {"summary": "The barriers were compared with published measurements on 249 pairs, whatever face was measured and with a pair's two barriers related by its measured gap, and were 0.45 eV off for electrons and 0.53 for holes (root mean square), with the largest misses on wide gaps. Their differences between two substrates under one metal beat predicting none, though for electrons only narrowly without the gaps of over 5 eV, but those between two metals on one substrate didn't: they were 0.44 eV off against 0.38, though 70% of those measured at 0.2 eV or more had the right sign. The works were compared with those of 62 pairs, mostly from liquid drops on ceramics or glass and then raised by 28% (the median by which the solid metals' calculated surface energies exceed their liquids' measured surface tensions), and were 0.76 J/m² too high on average, most of all on nitrides, SiC and diamond, and their differences were worse than predicting none (1.04 against 0.54 J/m²). The dipole is unchecked. Where two metals' barriers were calculated to differ by 0.65 eV or more, the measured difference was typically a third of that, so a ranking of metals is the calculation's, and may not hold in real contacts. The 25 electron barriers that were calculated at 0.6 eV or less, with 1.5 eV or more for holes, were 0.5 eV too low on average. About a fifth of the library was added after this comparison: most of its magnets, ordered alloys and semimetals, every crystal of over 24 atoms, and those with Pr, Nd or a noble gas. Eleven electron barriers with those metals, seven of them Cr's, were then 0.77 eV off, or 0.43 without Cr on BN, which was 2.2 eV too low. Three more were stopped unfinished.", "properties": {"electron barrier": {"bar": "missed, with an error in a change of substrate of 0.63 eV, against a bar of 0.40 and 1.31 for predicting no change", "least_change_taken_as_resolved": "0.65 eV"}, "hole barrier": {"bar": "missed, with an error in a change of substrate of 0.80 eV, against a bar of 0.40 and 1.71 for predicting no change", "least_change_taken_as_resolved": "0.8 eV"}}, "failed": {"a barrier's change between two metals on one substrate": "an error of 0.44 eV, against a bar of 0.40 and 0.38 for predicting no change", "work of separation": "an error in a change of 1.04 J/m², against a bar of 0.45 and 0.54 for predicting no change"}}, "known_limit": "Against measurements of liquid metals on crystals with a gap, this method's works of separation did worse than predicting no change. They are those of ideal, clean faces, and can be many times the measured ones, above all on diamond, SiC and nitrides. Where our DFT code holds a lanthanide's 4f shell in the core, it uses pslibrary's PAW files with an added f projector. That projector was set by agreement with VASP, so a repeat in VASP isn't wholly independent. Our DFT code often warns that a k-mesh, which is shifted off Γ, lacks the crystal's symmetry. For 107 bulk crystals with that warning, the HSE06 gaps were within 0.1 eV of VASP's. Its effect on the slabs is untested.", "warnings": ["The 4f electrons of Lu are held in the core, as for a trivalent atom, by pslibrary's PAW files with an added f projector that was set by agreement with VASP.", "Only those faces of Y₂SiO₅ that have small cells were tried, so it may have one of lower energy.", "Nothing tests how far the two crystals would react in time, or whether this interface could be grown. Other faces, endings or oxygen contents can give very different values."], "substrate": {"formula": "Y2SiO5", "space_group": "C2/c", "lattice_lengths_A": [14.412, 6.704, 10.377], "face": "(10-1)", "cells_in_the_ending": 1, "outer_planes_before_relaxing": "O₂, Y₂O₂ at 0.4 Å, Si₂O₂ at 1.2 Å, Y₂O₂ at 1.8 Å", "on_the_relaxed_bare_face": "each element's outermost atom lies at a depth of 0.0 Å for O, 0.6 Å for Y and 1.1 Å for Si", "hse06_gap_eV": 6.56, "r2scan_rvv10_gap_without_spin_orbit_coupling_eV": 5.42, "spin_orbit_coupling_included": true, "bare_ionisation_energy_eV": 7.17, "bare_electron_affinity_eV": 0.61}, "film": {"formula": "Lu", "space_group": "P6_3/mmc", "lattice_lengths_A": [3.5, 3.5, 5.46], "face": "(10-11)", "cells_in_the_ending": 1, "outer_planes_before_relaxing": "Lu, Lu at 0.4 Å, Lu at 2.7 Å", "note": "The lattice lengths are the unstrained crystal's, and the bare levels the strained film's.", "bare_work_function_eV": 3.5}, "fit": "4 cells of Lu(10-11) on 1 of Y₂SiO₅(10-1), with [1-210] along [010], in 83.7 Å² and 168 atoms; the film is strained by +0.0% and −4.2% in the plane and +1.7% along its normal", "values": {"electron_barrier_eV": 1.44, "hole_barrier_eV": 5.12, "work_of_separation_J_per_m2": 1.93, "shortest_distance_across_A": 2.17, "interface_dipole_eV": 1.44}, "standard_errors": {}, "definitions": {"electron_barrier_eV": "The substrate's conduction edge less the Fermi level.", "hole_barrier_eV": "The Fermi level less the substrate's valence edge.", "work_of_separation_J_per_m2": "The energy to part the interface into two relaxed slabs, with the film still strained.", "shortest_distance_across_A": "The shortest distance between an atom of the substrate and one of the film.", "interface_dipole_eV": "How far joining raises the film's levels against the substrate's, from where a common vacuum level puts them."}, "search": ["the learned potential PET-MAD, with D3's dispersion, relaxed 32 placings of 2 pairs of endings, and has a work of separation of 1.98 J/m² for this one", "Y₂SiO₅ ends, before relaxing and in one cell of its face, in O₂, Y₂O₂ at 0.4 Å, Si₂O₂ at 1.2 Å, Y₂O₂ at 1.8 Å", "Lu ends, before relaxing and in one cell of its face, in Lu, Lu at 0.4 Å, Lu at 2.7 Å"], "other_endings": ["in the same DFT with Y₂SiO₅ ending in O₄, Y₂ at 0.4 Å, Si₂O₂ at 1.0 Å, Y₂O₂ at 1.7 Å, which ranks 0.15 J/m² behind: electron barrier 1.07 eV, hole barrier 5.49 eV, dipole +0.80 eV and work of separation 1.65 J/m², with a bare ionisation energy of 8.18 eV for Y₂SiO₅ and Lu–O nearest across (its joined cell's furthest atom, of Lu, moved 0.56 Å)"], "bonding": "shortest distance across 2.17 Å (Lu–O, the film's atom first); contacts within 1.17 times their covalent radii and 0.7 Å of both atoms' shortest: Lu–O 9.6 per nm² at 2.17–2.43 Å, Lu–Y 2.4 per nm² at 3.34 Å", "structure": {"cell_A": [[6.704, 0.0, 0.0], [0.0, 12.488, 0.0], [0.0, 0.0, 46.08]], "symbols": "O O O O Y Y Si Si O O Y Y O O O O O O O O Y Y O O Si Si Y Y O O O O O O O O Y Y Si Si O O Y Y O O O O O O O O Y Y O O Si Si Y Y O O O O O O O O Y Y Si Si O O Y Y O O O O O O O O Y Y O O Si Si Y Y O O O O O O O O Y Y Si Si O O Y Y O O O O O O O O Y Y O O Si Si Y Y O O O O Lu Lu Lu Lu Lu Lu Lu Lu Lu Lu Lu Lu Lu Lu Lu Lu Lu Lu Lu Lu Lu Lu Lu Lu Lu Lu Lu Lu Lu Lu Lu Lu Lu Lu Lu Lu Lu Lu Lu Lu", "substrate_atoms": 128, "positions_from_the_learned_potential_A": [[6.11, 12.44, 6.95], [3.95, 6.2, 6.95], [1.37, 5.32, 7.39], [1.98, 11.56, 7.39], [4.15, 11.78, 7.53], [5.9, 5.54, 7.54], [2.78, 5.9, 8.02], [0.57, 12.14, 8.02], [6.0, 3.56, 8.14], [4.06, 9.8, 8.15], [1.89, 9.42, 8.65], [1.46, 3.18, 8.65], [3.22, 4.62, 8.96], [0.14, 10.86, 8.97], [2.46, 7.21, 8.96], [0.9, 0.96, 8.96], [4.38, 12.09, 9.67], [5.68, 5.85, 9.68], [3.31, 2.07, 9.79], [0.04, 8.31, 9.79], [5.1, 9.9, 10.07], [4.96, 3.65, 10.07], [0.61, 3.32, 10.58], [2.74, 9.56, 10.58], [3.93, 0.82, 10.62], [6.12, 7.07, 10.63], [2.55, 7.39, 11.25], [0.8, 1.15, 11.25], [5.23, 1.47, 11.38], [4.82, 7.71, 11.39], [0.48, 6.57, 11.75], [2.87, 0.33, 11.74], [2.92, 5.27, 11.99], [0.43, 11.52, 11.98], [4.77, 10.41, 12.39], [5.29, 4.16, 12.39], [0.85, 4.43, 12.46], [2.5, 10.67, 12.46], [6.09, 11.03, 13.13], [3.96, 4.79, 13.13], [2.7, 8.52, 13.2], [0.65, 2.27, 13.2], [5.06, 1.94, 13.68], [4.99, 8.19, 13.68], [0.01, 9.72, 13.87], [3.34, 3.47, 13.87], [5.72, 12.25, 14.13], [4.33, 6.0, 14.13], [0.98, 4.72, 14.71], [2.37, 10.96, 14.71], [6.7, 7.25, 14.96], [3.36, 1.0, 14.96], [1.64, 2.53, 15.15], [1.71, 8.78, 15.15], [4.0, 8.45, 15.63], [6.06, 2.2, 15.63], [0.61, 5.93, 15.71], [2.74, 12.18, 15.71], [5.86, 0.05, 16.38], [4.2, 6.29, 16.38], [1.94, 6.56, 16.45], [1.41, 0.31, 16.45], [3.79, 11.69, 16.85], [6.27, 5.44, 16.85], [6.27, 10.4, 17.05], [3.79, 4.16, 17.05], [1.41, 3.05, 17.45], [1.94, 9.29, 17.45], [4.2, 9.55, 17.53], [5.86, 3.31, 17.53], [2.74, 3.67, 18.2], [0.61, 9.91, 18.2], [6.06, 1.16, 18.27], [4.0, 7.4, 18.27], [1.71, 7.07, 18.75], [1.64, 0.82, 18.75], [3.36, 2.36, 18.94], [6.7, 8.6, 18.94], [2.37, 4.89, 19.19], [0.98, 11.13, 19.19], [4.33, 9.84, 19.78], [5.72, 3.6, 19.78], [3.34, 12.37, 20.03], [0.01, 6.13, 20.03], [4.99, 7.66, 20.22], [5.06, 1.41, 20.22], [0.65, 1.08, 20.7], [2.7, 7.33, 20.7], [3.96, 11.06, 20.77], [6.09, 4.81, 20.77], [2.52, 5.19, 21.43], [0.83, 11.43, 21.43], [5.28, 11.66, 21.56], [4.78, 5.42, 21.56], [0.46, 4.32, 21.9], [2.89, 10.57, 21.9], [2.87, 2.99, 22.14], [0.48, 9.23, 22.13], [4.84, 8.05, 22.52], [5.21, 1.81, 22.52], [0.79, 2.21, 22.57], [2.56, 8.46, 22.57], [6.06, 8.86, 23.22], [3.99, 2.61, 23.22], [2.74, 6.35, 23.4], [0.62, 0.11, 23.4], [5.07, 12.28, 23.9], [4.99, 6.04, 23.9], [6.62, 7.87, 24.41], [3.44, 1.63, 24.42], [5.51, 10.12, 24.03], [4.55, 3.88, 24.03], [0.74, 2.53, 24.88], [2.62, 8.77, 24.88], [0.17, 5.21, 24.86], [3.18, 11.45, 24.86], [1.5, 0.39, 25.43], [1.86, 6.63, 25.43], [4.06, 5.8, 26.01], [6.0, 12.05, 26.01], [0.46, 3.87, 25.73], [2.89, 10.12, 25.73], [6.26, 9.62, 26.08], [3.8, 3.38, 26.08], [1.83, 4.35, 26.51], [1.52, 10.59, 26.51], [4.12, 9.94, 26.81], [5.94, 3.7, 26.81], [5.88, 8.92, 39.13], [5.87, 12.26, 38.74], [4.19, 10.38, 36.6], [4.19, 1.22, 36.19], [5.87, 11.81, 33.93], [4.19, 8.9, 33.54], [4.27, 0.69, 31.22], [5.91, 10.33, 30.84], [4.07, 8.7, 28.7], [4.63, 12.08, 27.75], [0.85, 2.68, 39.13], [0.84, 6.02, 38.74], [5.87, 4.14, 36.6], [5.87, 7.46, 36.19], [0.84, 5.56, 33.93], [5.87, 2.65, 33.54], [5.79, 6.94, 31.22], [0.79, 4.1, 31.04], [5.99, 2.45, 28.7], [5.42, 5.84, 27.76], [2.52, 8.92, 39.13], [2.52, 12.26, 38.74], [0.84, 10.38, 36.6], [0.84, 1.22, 36.19], [2.52, 11.81, 33.93], [0.84, 8.9, 33.54], [0.84, 0.76, 31.38], [2.56, 10.35, 31.03], [0.78, 8.2, 28.95], [1.14, 11.61, 28.53], [4.2, 2.68, 39.13], [4.19, 6.02, 38.74], [2.52, 4.14, 36.6], [2.52, 7.46, 36.19], [4.19, 5.56, 33.93], [2.51, 2.65, 33.54], [2.52, 7.0, 31.38], [4.15, 4.08, 30.84], [2.58, 1.95, 28.95], [2.2, 5.36, 28.53]], "relaxed_positions_A": [[6.11, 12.44, 6.95], [3.95, 6.2, 6.95], [1.37, 5.32, 7.39], [1.98, 11.56, 7.39], [4.15, 11.78, 7.53], [5.9, 5.54, 7.54], [2.78, 5.9, 8.02], [0.57, 12.14, 8.02], [6.0, 3.56, 8.14], [4.06, 9.8, 8.15], [1.89, 9.42, 8.65], [1.46, 3.18, 8.65], [3.22, 4.62, 8.96], [0.14, 10.86, 8.97], [2.46, 7.21, 8.96], [0.9, 0.96, 8.96], [4.38, 12.09, 9.67], [5.68, 5.85, 9.68], [3.31, 2.07, 9.79], [0.04, 8.31, 9.79], [5.1, 9.9, 10.07], [4.96, 3.65, 10.07], [0.61, 3.32, 10.58], [2.74, 9.56, 10.58], [3.93, 0.82, 10.62], [6.12, 7.07, 10.63], [2.55, 7.39, 11.25], [0.8, 1.15, 11.25], [5.23, 1.47, 11.38], [4.82, 7.71, 11.39], [0.48, 6.57, 11.75], [2.87, 0.33, 11.74], [2.92, 5.27, 11.99], [0.43, 11.52, 11.98], [4.77, 10.41, 12.39], [5.29, 4.16, 12.39], [0.85, 4.43, 12.46], [2.5, 10.67, 12.46], [6.09, 11.03, 13.13], [3.96, 4.79, 13.13], [2.7, 8.52, 13.2], [0.65, 2.27, 13.2], [5.06, 1.94, 13.68], [4.99, 8.19, 13.68], [0.01, 9.72, 13.87], [3.34, 3.47, 13.87], [5.72, 12.25, 14.13], [4.33, 6.0, 14.13], [0.98, 4.72, 14.71], [2.37, 10.96, 14.71], [6.7, 7.25, 14.96], [3.36, 1.0, 14.96], [1.64, 2.53, 15.15], [1.71, 8.78, 15.15], [4.0, 8.45, 15.63], [6.06, 2.2, 15.63], [0.61, 5.93, 15.71], [2.74, 12.18, 15.71], [5.86, 0.05, 16.38], [4.2, 6.29, 16.38], [1.94, 6.56, 16.45], [1.41, 0.31, 16.45], [3.79, 11.69, 16.85], [6.27, 5.44, 16.85], [6.27, 10.4, 17.05], [3.79, 4.16, 17.05], [1.41, 3.05, 17.45], [1.94, 9.29, 17.45], [4.2, 9.55, 17.53], [5.86, 3.31, 17.53], [2.74, 3.67, 18.2], [0.61, 9.91, 18.2], [6.06, 1.16, 18.27], [4.0, 7.4, 18.27], [1.71, 7.07, 18.75], [1.64, 0.82, 18.75], [3.36, 2.36, 18.94], [6.7, 8.6, 18.94], [2.37, 4.89, 19.19], [0.98, 11.13, 19.19], [4.33, 9.84, 19.78], [5.72, 3.6, 19.78], [3.34, 12.37, 20.03], [0.01, 6.13, 20.03], [4.99, 7.66, 20.22], [5.06, 1.41, 20.22], [0.65, 1.08, 20.7], [2.7, 7.33, 20.7], [3.96, 11.06, 20.77], [6.09, 4.81, 20.77], [2.53, 5.2, 21.47], [0.83, 11.44, 21.47], [5.28, 11.67, 21.53], [4.78, 5.43, 21.53], [0.46, 4.32, 21.89], [2.89, 10.56, 21.89], [2.88, 3.0, 22.1], [0.47, 9.24, 22.1], [4.82, 8.07, 22.48], [5.23, 1.82, 22.48], [0.8, 2.21, 22.6], [2.55, 8.46, 22.6], [6.06, 8.85, 23.19], [4.0, 2.61, 23.19], [2.76, 6.35, 23.39], [0.59, 0.11, 23.39], [5.01, 12.26, 23.92], [5.04, 6.01, 23.92], [6.64, 7.84, 24.33], [3.41, 1.59, 24.33], [5.51, 10.11, 24.02], [4.55, 3.87, 24.02], [0.73, 2.53, 24.88], [2.62, 8.77, 24.88], [0.24, 5.19, 24.82], [3.11, 11.43, 24.82], [1.41, 0.36, 25.45], [1.94, 6.6, 25.45], [4.08, 5.77, 25.94], [5.98, 12.01, 25.94], [0.47, 3.88, 25.74], [2.88, 10.12, 25.74], [6.25, 9.57, 26.09], [3.81, 3.32, 26.09], [1.83, 4.32, 26.57], [1.52, 10.56, 26.57], [4.11, 9.99, 26.81], [5.94, 3.75, 26.81], [5.87, 8.81, 39.28], [5.87, 12.15, 38.9], [4.19, 10.27, 36.75], [4.19, 1.11, 36.34], [5.87, 11.7, 34.09], [4.19, 8.79, 33.69], [4.22, 0.67, 31.29], [5.91, 10.31, 30.9], [4.05, 8.77, 28.7], [4.79, 12.13, 27.75], [0.85, 2.57, 39.28], [0.84, 5.9, 38.9], [5.87, 4.02, 36.75], [5.87, 7.35, 36.34], [0.84, 5.45, 34.09], [5.87, 2.54, 33.69], [5.83, 6.91, 31.29], [0.85, 4.05, 31.2], [6.01, 2.52, 28.7], [5.27, 5.89, 27.75], [2.52, 8.81, 39.28], [2.52, 12.15, 38.9], [0.84, 10.27, 36.75], [0.84, 1.11, 36.34], [2.51, 11.7, 34.09], [0.84, 8.79, 33.69], [0.8, 0.75, 31.46], [2.5, 10.3, 31.2], [0.74, 8.28, 28.93], [1.3, 11.58, 28.56], [4.2, 2.57, 39.28], [4.19, 5.9, 38.9], [2.52, 4.02, 36.75], [2.52, 7.35, 36.34], [4.19, 5.45, 34.09], [2.51, 2.54, 33.69], [2.55, 7.0, 31.46], [4.15, 4.07, 30.9], [2.62, 2.04, 28.93], [2.06, 5.34, 28.56]], "largest_force_eV_per_A": 0.062}, "run_times": ["structure search with the learned potential PET-MAD and D3 (168 atoms): 491 s on 16 vCPUs (Intel Xeon).", "r²SCAN+rVV10 potentials and edges of a bulk crystal in our DFT code (32 atoms): 22 s on 16 vCPUs (Intel Xeon).", "HSE06 band edges of a bulk crystal in our DFT code (32 atoms): 7 s on 60 vCPUs (AMD EPYC).", "r²SCAN+rVV10 relaxation of a slab in our DFT code, 5 runs (40 to 168 atoms): 207 to 7,164 s each on 16 vCPUs (AMD EPYC).", "r²SCAN+rVV10 single point of a slab in our DFT code, 2 runs (168 atoms): 926 to 1,926 s each on 60 vCPUs (AMD EPYC, Intel Xeon).", "r²SCAN+rVV10 relaxation of a slab in our DFT code, 2 runs (128 atoms): 163 to 176 s each on 16 vCPUs (AMD EPYC).", "r²SCAN+rVV10 single point of a slab in our DFT code, 2 runs (128 atoms): 151 to 201 s each on 16 vCPUs (AMD EPYC).", "r²SCAN+rVV10 single point of a slab in our DFT code (40 atoms): 250 s on 16 vCPUs (AMD EPYC)."]}